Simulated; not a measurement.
{"formula": "Ac2Mn2O3Se2", "space_group": "I4/mmm", "property": "magnetic ground state among collinear orders", "method": {"name": "r²SCAN", "program": "dft", "known_error": "On insulators without a U in our tests, it told rightly whether a magnet has a net moment or is an antiferromagnet in 124 of 135, missed measured ordered moments by 0.4 μB on average, and gave an order to 9 of 22 that really have none."}, "notes": ["The moments are spins alone, and a site's is that within a sphere whose radius is about 0.4 of its atom's shortest bond.", "The values with spin–orbit coupling rest on a further run, with no atom moved and the spins started along c. All the others leave it out."], "caution": "Some of these results are doubtful; see the notes after them.", "values": {"magnetic_order": "antiferromagnetic", "kind_of_order_is_decided_in_this_method": true, "net_moment_μB_per_formula_unit": 0.0, "site_moments_μB": {"Mn": [3.98, -3.98]}, "with_spin_orbit": {"sizes_of_spin_moments_μB": {"Mn": 3.98}}, "without_it_on_the_same_k_points": {"sizes_of_spin_moments_μB": {"Mn": 3.98}}, "list_of_orders": [{"order": "the ground state's order (spins opposed in all of the Mn–Mn pairs at 2.99 Å, none at 4.23 Å and none at 9.69 Å)", "energy_meV_per_magnetic_atom": -132}, {"order": "spins opposed in all of the Mn–Mn pairs at 2.99 Å, none at 4.23 Å and all at 9.69 Å", "energy_meV_per_magnetic_atom": -132}, {"order": "spins opposed in half of the Mn–Mn pairs at 2.99 Å, all at 4.23 Å and none at 9.69 Å", "energy_meV_per_magnetic_atom": -101}, {"order": "spins opposed in half of the Mn–Mn pairs at 2.99 Å, all at 4.23 Å and all at 9.69 Å", "energy_meV_per_magnetic_atom": -101}, {"order": "parallel spins", "energy_meV_per_magnetic_atom": 0}]}, "structure": {"cell": {"a": 4.189, "c": 19.554}, "sites": [["Mn", "4c", 0, 0.5, 0], ["Ac", "4e", 0, 0, 0.1837], ["O", "2a", 0, 0, 0], ["O", "4d", 0, 0.5, 0.25], ["Se", "4e", 0, 0, 0.4047]], "relaxed_in": "r²SCAN", "starting_structure": "a guess, made by putting other elements into another crystal's structure, and relaxing or resizing it with learned potentials"}, "ground_state": {"method": "r²SCAN", "program": "dft", "energy_above_hull_meV_per_atom": 0}, "notes_on_the_results": {"notes": ["By their coarse meshes of k-points, the list's energies can be several meV off.", "Spins are opposed in all of the Mn–Mn pairs at 2.96 Å and in none at 4.19 Å. The spins form alternating (100) layers, 2.1 Å apart. The pairs that O bridges at over 140° are Mn–O–Mn at 4.19 Å (180°), all parallel.", "This is the lowest state found from nine collinear starts. The list's distances and energies, per Mn, are from rougher runs with fewer k-points, on the structure relaxed from parallel spins. With the two compared states relaxed and with the full k-points, this state lies 138 meV per Mn below parallel spins. The list leaves out further states, from −89 up.", "Without a U, the gap in r²SCAN of a compound with moments on an open d shell can be several times too narrow."]}}